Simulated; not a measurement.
{"material": "Pnnm RuSb₂(110) on P4₁2₁2 TeO₂(101)", "family": "junctions of semiconductors and insulators", "design": {"substrate": "TeO2", "film": "RuSb2", "fit": 1}, "method": "One abrupt interface between two stoichiometric slabs in vacuum, at 0 K, with the film strained to the substrate. Indices are on the axes of each space group's standard setting. Each crystal was relaxed beforehand in r²SCAN+rVV10 in VASP. The learned potential PET-MAD ranked its faces and endings, and with D3 chose the arrangement, and but for magnetic metals and some other magnets set the film's thinning and inner displacements and each slab's far face, which DFT holds as they are. r²SCAN+rVV10 in our DFT code (PAW, 480 eV, dipole correction) relaxed up to 6 Å on each side of the interface, and the same atoms of each slab alone, for up to three pairs of endings. The values are those of the pair with the highest work of separation less the cost of its two cuts, which is the potential's less what the bare slabs gain in DFT. Band edges are those of the unstrained bulk crystals in HSE06, plus any spin–orbit shift from r²SCAN in VASP, lined up by the atoms' potentials in each slab's middle, and followed to the interface along any field there.", "check_against_measurements": {"summary": "The valence offsets were compared with published measurements on 103 pairs, whatever face was measured, and the conduction offsets on 40, many of them derived from measured gaps. They were 0.91 and 0.93 eV off (root mean square). Half of the valence offsets were within 0.38 eV, but 19 missed by over 1 eV, and the worst by 3.9 eV. Sorted afterwards, those with a face that is said to be made neutral by a partly filled plane, or with a warning of a field, did no better than predicting no change, and those with a gap of over 6 eV were about 1.2 eV off. The work and the dipole are unchecked. About a fifth of the library was added after this comparison: most of its magnets, ordered alloys and semimetals, every crystal of over 24 atoms, and those with Pr, Nd or a noble gas.", "properties": {"valence offset": {"bar": "missed, with a mean error in a change of 0.92 eV, against a bar of 0.35 and 1.76 for predicting no change", "least_change_taken_as_resolved": "0.95 eV"}, "conduction offset": {"bar": "missed, with a mean error in a change of 0.70 eV, against a bar of 0.35 and 1.42 for predicting no change", "least_change_taken_as_resolved": "0.95 eV"}}}, "warnings": ["Nothing tests how far the two crystals would react in time, or whether this interface could be grown. Other faces, endings or oxygen contents can give very different values."], "caution": "Some of these results are doubtful; see the notes after them.", "substrate": {"formula": "TeO2", "space_group": "P4_12_12", "lattice_lengths_A": [4.776, 4.776, 7.6], "face": "(101)", "cells_in_the_ending": 1, "outer_planes_before_relaxing": "TeO₂, TeO at 0.9 Å, O at 1.2 Å, TeO at 1.7 Å", "on_the_relaxed_bare_face": "each element's outermost atom lies at a depth of 0.0 Å for O and 0.1 Å for Te", "hse06_gap_eV": 4.13, "r2scan_rvv10_gap_without_spin_orbit_coupling_eV": 3.46, "spin_orbit_coupling_included": true, "bare_ionisation_energy_eV": 7.07, "bare_electron_affinity_eV": 2.94}, "film": {"formula": "RuSb2", "space_group": "Pnnm", "lattice_lengths_A": [5.96, 6.696, 3.201], "face": "(110)", "cells_in_the_ending": 1, "outer_planes_before_relaxing": "Sb, Sb at 1.3 Å, Ru₂ at 2.0 Å, Sb at 2.8 Å", "on_the_relaxed_bare_face": "each element's outermost atom lies at a depth of 0.0 Å for Sb and 1.6 Å for Ru", "note": "The lattice lengths are the unstrained crystal's, and the bare levels the strained film's.", "hse06_gap_eV": 0.52, "r2scan_rvv10_gap_without_spin_orbit_coupling_eV": 0.17, "spin_orbit_coupling_included": true, "bare_ionisation_energy_eV": 4.91, "bare_electron_affinity_eV": 4.39}, "fit": "3 cells of RuSb₂(110) on 2 of TeO₂(101), with [1-10] along [10-1], in 85.7 Å² and 210 atoms; the film is strained by +0.1% and −0.5% in the plane and +0.2% along its normal", "values": {"valence_offset_eV": 2.05, "conduction_offset_eV": -1.55, "work_of_separation_J_per_m2": 0.61, "shortest_distance_across_A": 2.14, "interface_dipole_eV": -0.11, "alignment": "straddling (type I), with the lower conduction edge in RuSb₂ and the higher valence edge in RuSb₂"}, "standard_errors": {}, "definitions": {"valence_offset_eV": "The film's valence edge less the substrate's.", "conduction_offset_eV": "The film's conduction edge less the substrate's.", "work_of_separation_J_per_m2": "The energy to part the interface into two relaxed slabs, with the film still strained.", "shortest_distance_across_A": "The shortest distance between an atom of the substrate and one of the film.", "interface_dipole_eV": "How far joining raises the film's levels against the substrate's, from where a common vacuum level puts them."}, "search": ["the learned potential PET-MAD, with D3's dispersion, relaxed 32 placings, and has a work of separation of 0.51 J/m² for this one", "TeO₂ ends, before relaxing and in one cell of its face, in TeO₂, TeO at 0.9 Å, O at 1.2 Å, TeO at 1.7 Å", "RuSb₂ ends, before relaxing and in one cell of its face, in Sb, Sb at 1.3 Å, Ru₂ at 2.0 Å, Sb at 2.8 Å"], "other_endings": [], "bonding": "shortest distance across 2.14 Å (Sb–O, the film's atom first); contacts within 1.17 times their covalent radii and 0.7 Å of both atoms' shortest: Sb–O 2.3 per nm² at 2.14 Å, Sb–Te 2.3 per nm² at 3.05–3.06 Å", "structure": {"cell_A": [[0.0, 8.976, 0.0], [-9.552, 0.0, 0.0], [0.0, 0.0, 56.0]], "symbols": "Te O O O Te O O Te O O O Te Te O O O Te O O Te O O O Te Te O O O Te O O Te O O O Te Te O O O Te O O Te O O O Te Te O O O Te O O Te O O O Te Te O O O Te O O Te O O O Te Te O O O Te O O Te O O O Te Te O O O Te O O Te O O O Te Te O O O Te O O Te O O O Te Te O O O Te O O Te O O O Te Sb Sb Ru Ru Sb Sb Sb Sb Ru Ru Sb Sb Sb Sb Ru Ru Sb Sb Sb Sb Ru Ru Sb Sb Sb Sb Ru Ru Sb Sb Sb Sb Ru Ru Sb Sb Sb Sb Ru Ru Sb Sb Sb Sb Ru Ru Sb Sb Sb Sb Ru Ru Sb Sb Sb Sb Ru Ru Sb Sb Sb Sb Ru Ru Sb Sb Sb Sb Ru Ru Sb Sb Sb Sb Ru Ru Sb Sb Sb Sb Ru Ru Sb Sb Sb Sb Ru Ru Sb Sb", "substrate_atoms": 120, "positions_from_the_learned_potential_A": [[-0.04, 7.47, 7.0], [-4.05, 5.41, 7.14], [-0.91, 0.23, 6.89], [-0.75, 2.97, 7.39], [-2.1, 1.7, 7.72], [-1.4, 6.71, 8.07], [-3.74, 8.15, 8.48], [-4.61, 4.39, 8.62], [-3.21, 3.12, 8.87], [-3.16, 5.57, 9.77], [-1.66, 1.05, 9.46], [-2.5, 7.32, 9.76], [-0.09, 1.4, 10.91], [-4.12, 7.74, 11.07], [-0.65, 3.18, 11.12], [-1.15, 5.8, 11.62], [-2.28, 4.29, 11.93], [-1.23, 0.51, 12.13], [-3.62, 1.86, 12.55], [-4.67, 7.05, 12.75], [-3.54, 5.57, 13.04], [-3.04, 8.14, 13.56], [-1.73, 3.69, 13.63], [-2.5, 0.96, 13.76], [-0.11, 3.95, 14.96], [-4.12, 1.22, 15.1], [-0.66, 5.74, 15.16], [-1.16, 8.32, 15.68], [-2.28, 6.83, 15.97], [-1.23, 3.05, 16.17], [-3.62, 4.4, 16.59], [-4.67, 0.62, 16.8], [-3.54, 8.11, 17.08], [-3.04, 1.71, 17.61], [-1.73, 6.23, 17.67], [-2.5, 3.5, 17.81], [-0.11, 6.49, 19.0], [-4.12, 3.76, 19.14], [-0.66, 8.29, 19.2], [-1.16, 1.88, 19.73], [-2.28, 0.4, 20.01], [-1.23, 5.59, 20.22], [-3.62, 6.94, 20.64], [-4.66, 3.16, 20.86], [-3.55, 1.65, 21.17], [-3.03, 4.23, 21.66], [-1.7, 8.76, 21.71], [-2.48, 6.03, 21.85], [-0.06, 0.08, 22.98], [-4.12, 6.28, 23.26], [-0.66, 1.86, 23.2], [-1.18, 4.46, 23.8], [-2.25, 2.93, 24.2], [-1.33, 8.11, 24.12], [-3.71, 0.53, 24.92], [-4.65, 5.67, 24.96], [-3.51, 4.18, 25.27], [-3.06, 6.84, 25.83], [-1.52, 2.33, 25.85], [-2.33, 8.57, 25.79], [-4.82, 7.47, 7.0], [-8.83, 5.41, 7.14], [-5.68, 0.23, 6.89], [-5.52, 2.97, 7.39], [-6.88, 1.7, 7.72], [-6.18, 6.71, 8.07], [-8.52, 8.15, 8.48], [-9.38, 4.39, 8.62], [-7.99, 3.12, 8.87], [-7.93, 5.57, 9.77], [-6.44, 1.05, 9.46], [-7.28, 7.32, 9.76], [-4.87, 1.4, 10.91], [-8.89, 7.74, 11.07], [-5.42, 3.18, 11.12], [-5.92, 5.8, 11.62], [-7.05, 4.29, 11.93], [-6.01, 0.51, 12.13], [-8.4, 1.86, 12.55], [-9.44, 7.05, 12.75], [-8.32, 5.57, 13.04], [-7.82, 8.14, 13.56], [-6.51, 3.69, 13.63], [-7.27, 0.96, 13.76], [-4.88, 3.95, 14.96], [-8.9, 1.22, 15.1], [-5.43, 5.74, 15.16], [-5.93, 8.32, 15.68], [-7.05, 6.83, 15.97], [-6.01, 3.05, 16.17], [-8.4, 4.4, 16.59], [-9.44, 0.62, 16.8], [-8.32, 8.11, 17.08], [-7.82, 1.71, 17.61], [-6.51, 6.23, 17.67], [-7.27, 3.5, 17.81], [-4.88, 6.49, 19.0], [-8.9, 3.76, 19.14], [-5.43, 8.29, 19.2], [-5.93, 1.88, 19.73], [-7.05, 0.4, 20.01], [-6.01, 5.59, 20.22], [-8.4, 6.94, 20.64], [-9.46, 3.17, 20.85], [-8.33, 1.67, 21.16], [-7.82, 4.24, 21.69], [-6.48, 8.79, 21.74], [-7.26, 6.04, 21.86], [-4.92, 0.06, 23.12], [-8.89, 6.35, 23.22], [-5.45, 1.86, 23.4], [-5.96, 4.42, 23.9], [-7.11, 2.92, 24.16], [-6.09, 8.1, 24.28], [-8.58, 0.48, 24.77], [-9.47, 5.72, 24.93], [-8.39, 4.21, 25.17], [-7.89, 6.8, 25.85], [-6.68, 2.35, 25.93], [-7.36, 8.62, 25.98], [-0.87, 3.2, 49.11], [-2.46, 7.16, 48.15], [-0.87, 0.14, 47.37], [-2.46, 4.63, 47.46], [-2.46, 2.09, 46.57], [-0.87, 5.19, 45.4], [-0.87, 8.05, 45.0], [-2.46, 2.19, 43.74], [-0.87, 4.16, 42.95], [-2.46, 8.65, 42.95], [-2.46, 6.13, 42.16], [-0.87, 0.22, 40.9], [-0.87, 3.09, 40.54], [-2.46, 6.16, 39.28], [-0.87, 8.13, 38.49], [-2.46, 3.64, 38.49], [-2.46, 1.12, 37.7], [-0.87, 4.19, 36.44], [-0.87, 7.05, 36.08], [-2.46, 1.15, 34.82], [-0.87, 3.12, 34.03], [-2.46, 7.61, 34.03], [-2.46, 5.09, 33.24], [-0.86, 8.23, 31.99], [-0.84, 2.1, 31.56], [-2.36, 5.2, 30.43], [-0.85, 7.2, 29.65], [-2.47, 2.67, 29.55], [-2.5, 0.13, 28.89], [-0.98, 3.58, 27.56], [-4.05, 3.2, 49.11], [-5.64, 7.16, 48.15], [-4.05, 0.14, 47.37], [-5.64, 4.63, 47.46], [-5.64, 2.09, 46.57], [-4.05, 5.19, 45.4], [-4.05, 8.05, 45.0], [-5.64, 2.19, 43.74], [-4.05, 4.16, 42.95], [-5.64, 8.65, 42.95], [-5.64, 6.13, 42.16], [-4.05, 0.22, 40.9], [-4.05, 3.09, 40.54], [-5.64, 6.16, 39.28], [-4.05, 8.13, 38.49], [-5.64, 3.64, 38.49], [-5.64, 1.12, 37.7], [-4.05, 4.19, 36.44], [-4.05, 7.05, 36.08], [-5.64, 1.15, 34.82], [-4.05, 3.12, 34.03], [-5.64, 7.61, 34.03], [-5.64, 5.09, 33.24], [-4.05, 8.19, 31.99], [-4.04, 2.07, 31.62], [-5.73, 5.19, 30.43], [-4.05, 7.08, 29.65], [-5.62, 2.63, 29.57], [-5.61, 0.1, 28.87], [-4.06, 4.26, 28.09], [-7.23, 3.2, 49.11], [-8.82, 7.16, 48.15], [-7.23, 0.14, 47.37], [-8.83, 4.63, 47.46], [-8.82, 2.09, 46.57], [-7.23, 5.19, 45.4], [-7.23, 8.05, 45.0], [-8.83, 2.19, 43.74], [-7.24, 4.16, 42.95], [-8.83, 8.65, 42.95], [-8.83, 6.13, 42.16], [-7.24, 0.22, 40.9], [-7.24, 3.09, 40.54], [-8.83, 6.16, 39.28], [-7.24, 8.13, 38.49], [-8.83, 3.64, 38.49], [-8.83, 1.12, 37.7], [-7.24, 4.19, 36.44], [-7.24, 7.05, 36.08], [-8.83, 1.15, 34.82], [-7.24, 3.12, 34.03], [-8.83, 7.61, 34.03], [-8.83, 5.09, 33.24], [-7.24, 8.23, 31.99], [-7.26, 2.1, 31.56], [-8.83, 5.16, 30.3], [-7.25, 7.2, 29.66], [-8.84, 2.63, 29.41], [-8.85, 0.1, 28.6], [-7.13, 3.63, 27.63]], "relaxed_positions_A": [[-0.04, 7.47, 7.0], [-4.05, 5.41, 7.14], [-0.91, 0.23, 6.89], [-0.75, 2.97, 7.39], [-2.1, 1.7, 7.72], [-1.4, 6.71, 8.07], [-3.74, 8.15, 8.48], [-4.61, 4.39, 8.62], [-3.21, 3.12, 8.87], [-3.16, 5.57, 9.77], [-1.66, 1.05, 9.46], [-2.5, 7.32, 9.76], [-0.09, 1.4, 10.91], [-4.12, 7.74, 11.07], [-0.65, 3.18, 11.12], [-1.15, 5.8, 11.62], [-2.28, 4.29, 11.93], [-1.23, 0.51, 12.13], [-3.62, 1.86, 12.55], [-4.67, 7.05, 12.75], [-3.54, 5.57, 13.04], [-3.04, 8.14, 13.56], [-1.73, 3.69, 13.63], [-2.5, 0.96, 13.76], [-0.11, 3.95, 14.96], [-4.12, 1.22, 15.1], [-0.66, 5.74, 15.16], [-1.16, 8.32, 15.68], [-2.28, 6.83, 15.97], [-1.23, 3.05, 16.17], [-3.62, 4.4, 16.59], [-4.67, 0.62, 16.8], [-3.54, 8.11, 17.08], [-3.04, 1.71, 17.61], [-1.73, 6.23, 17.67], [-2.5, 3.5, 17.81], [-0.11, 6.49, 19.0], [-4.12, 3.76, 19.14], [-0.66, 8.29, 19.2], [-1.16, 1.88, 19.73], [-2.28, 0.4, 20.01], [-1.23, 5.59, 20.22], [-3.62, 6.94, 20.64], [-4.66, 3.15, 20.85], [-3.55, 1.66, 21.16], [-3.05, 4.24, 21.66], [-1.73, 8.75, 21.69], [-2.49, 6.03, 21.85], [-0.07, 0.06, 22.94], [-4.1, 6.28, 23.26], [-0.69, 1.83, 23.19], [-1.19, 4.45, 23.78], [-2.25, 2.92, 24.18], [-1.25, 8.03, 24.07], [-3.61, 0.52, 24.9], [-4.61, 5.71, 24.98], [-3.5, 4.19, 25.27], [-2.99, 6.84, 25.81], [-1.51, 2.34, 25.83], [-2.24, 8.57, 25.8], [-4.82, 7.47, 7.0], [-8.83, 5.41, 7.14], [-5.68, 0.23, 6.89], [-5.52, 2.97, 7.39], [-6.88, 1.7, 7.72], [-6.18, 6.71, 8.07], [-8.52, 8.15, 8.48], [-9.38, 4.39, 8.62], [-7.99, 3.12, 8.87], [-7.93, 5.57, 9.77], [-6.44, 1.05, 9.46], [-7.28, 7.32, 9.76], [-4.87, 1.4, 10.91], [-8.89, 7.74, 11.07], [-5.42, 3.18, 11.12], [-5.92, 5.8, 11.62], [-7.05, 4.29, 11.93], [-6.01, 0.51, 12.13], [-8.4, 1.86, 12.55], [-9.44, 7.05, 12.75], [-8.32, 5.57, 13.04], [-7.82, 8.14, 13.56], [-6.51, 3.69, 13.63], [-7.27, 0.96, 13.76], [-4.88, 3.95, 14.96], [-8.9, 1.22, 15.1], [-5.43, 5.74, 15.16], [-5.93, 8.32, 15.68], [-7.05, 6.83, 15.97], [-6.01, 3.05, 16.17], [-8.4, 4.4, 16.59], [-9.44, 0.62, 16.8], [-8.32, 8.11, 17.08], [-7.82, 1.71, 17.61], [-6.51, 6.23, 17.67], [-7.27, 3.5, 17.81], [-4.88, 6.49, 19.0], [-8.9, 3.76, 19.14], [-5.43, 8.29, 19.2], [-5.93, 1.88, 19.73], [-7.05, 0.4, 20.01], [-6.01, 5.59, 20.22], [-8.4, 6.94, 20.64], [-9.45, 3.17, 20.85], [-8.32, 1.67, 21.13], [-7.8, 4.24, 21.66], [-6.47, 8.82, 21.74], [-7.27, 6.03, 21.86], [-4.92, 0.08, 23.16], [-8.87, 6.29, 23.19], [-5.43, 1.87, 23.45], [-5.96, 4.46, 23.94], [-7.1, 2.95, 24.16], [-6.04, 8.13, 24.34], [-8.49, 0.5, 24.63], [-9.48, 5.72, 24.9], [-8.43, 4.19, 25.18], [-7.88, 6.79, 25.77], [-6.71, 2.37, 25.94], [-7.43, 8.61, 25.97], [-0.95, 3.14, 49.06], [-2.54, 7.09, 48.1], [-0.95, 0.07, 47.32], [-2.54, 4.56, 47.41], [-2.54, 2.02, 46.52], [-0.94, 5.13, 45.35], [-0.95, 7.98, 44.95], [-2.54, 2.12, 43.69], [-0.95, 4.09, 42.9], [-2.54, 8.58, 42.9], [-2.54, 6.07, 42.11], [-0.95, 0.16, 40.85], [-0.95, 3.02, 40.49], [-2.54, 6.09, 39.23], [-0.95, 8.06, 38.44], [-2.54, 3.57, 38.44], [-2.54, 1.06, 37.65], [-0.95, 4.12, 36.39], [-0.95, 6.99, 36.03], [-2.54, 1.08, 34.77], [-0.95, 3.05, 33.98], [-2.54, 7.54, 33.98], [-2.54, 5.02, 33.19], [-0.94, 8.16, 31.93], [-0.92, 2.04, 31.51], [-2.46, 5.13, 30.39], [-0.96, 7.13, 29.6], [-2.53, 2.59, 29.51], [-2.63, 0.06, 28.8], [-1.03, 3.56, 27.52], [-4.13, 3.14, 49.06], [-5.72, 7.09, 48.1], [-4.13, 0.07, 47.32], [-5.72, 4.56, 47.41], [-5.72, 2.02, 46.52], [-4.13, 5.13, 45.35], [-4.13, 7.98, 44.95], [-5.72, 2.12, 43.69], [-4.13, 4.09, 42.9], [-5.72, 8.58, 42.9], [-5.72, 6.07, 42.11], [-4.13, 0.16, 40.85], [-4.13, 3.02, 40.49], [-5.72, 6.09, 39.23], [-4.13, 8.06, 38.44], [-5.72, 3.57, 38.44], [-5.72, 1.06, 37.65], [-4.13, 4.12, 36.39], [-4.13, 6.99, 36.03], [-5.72, 1.08, 34.77], [-4.13, 3.05, 33.98], [-5.72, 7.54, 33.98], [-5.72, 5.02, 33.19], [-4.13, 8.12, 31.94], [-4.12, 2.0, 31.56], [-5.81, 5.11, 30.39], [-4.15, 6.99, 29.63], [-5.72, 2.53, 29.53], [-5.7, 0.01, 28.76], [-4.14, 4.16, 28.08], [-7.31, 3.14, 49.06], [-8.9, 7.09, 48.1], [-7.31, 0.07, 47.32], [-8.91, 4.56, 47.41], [-8.9, 2.02, 46.52], [-7.31, 5.13, 45.35], [-7.31, 7.98, 44.95], [-8.91, 2.12, 43.69], [-7.31, 4.09, 42.9], [-8.91, 8.58, 42.9], [-8.91, 6.07, 42.11], [-7.31, 0.16, 40.85], [-7.31, 3.02, 40.49], [-8.91, 6.09, 39.23], [-7.31, 8.06, 38.44], [-8.91, 3.57, 38.44], [-8.91, 1.06, 37.65], [-7.31, 4.12, 36.39], [-7.31, 6.99, 36.03], [-8.91, 1.08, 34.77], [-7.31, 3.05, 33.98], [-8.91, 7.54, 33.98], [-8.91, 5.02, 33.19], [-7.33, 8.16, 31.93], [-7.34, 2.03, 31.52], [-8.91, 5.1, 30.25], [-7.32, 7.12, 29.62], [-8.91, 2.56, 29.36], [-8.93, 0.03, 28.61], [-7.2, 3.64, 27.59]], "largest_force_eV_per_A": 0.077}, "notes_on_the_results": {"warnings": ["Alone, the slab of RuSb₂ has states deep in its gap, as a face that isn't fully reconstructed does. Its bare levels, the dipole and the work may therefore be far from a real surface's, and so may the line-up where the crystals hardly bond.", "The joined cell has next to no gap in r²SCAN, so the offsets depend on how the states there are filled.", "The joined cell has rearranged, moving an atom of Sb in RuSb₂ by 1.2 Å, and another search could end elsewhere."]}, "run_times": ["structure search with the learned potential PET-MAD and D3 (210 atoms): 376 s on 16 vCPUs (Intel Xeon).", "r²SCAN+rVV10 potentials and edges of a bulk crystal in our DFT code, 2 runs (6 to 12 atoms): 5 s each on 16 vCPUs (AMD EPYC).", "HSE06 band edges of a bulk crystal in our DFT code, 2 runs (6 to 12 atoms): 10 to 38 s each on 16 vCPUs (AMD EPYC, Intel Xeon).", "r²SCAN+rVV10 relaxation of a slab in our DFT code, 3 runs (90 to 210 atoms): 177 to 1,863 s each on 16 vCPUs (Intel Xeon).", "r²SCAN+rVV10 single point of a slab in our DFT code, 3 runs (90 to 210 atoms): 57 to 483 s each on 16 vCPUs (Intel Xeon)."]}